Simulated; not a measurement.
{"property": "nucleation of a metal on a surface: a small cluster, flat against heaped", "metal": "Ti", "atoms": 2, "substrate": "Pt(111)", "series": ["Ti clusters on Pt(111), by the number of atoms", "Clusters of 2 atoms on Pt(111), by the metal", "Clusters of 2 Ti atoms, by the substrate"], "slab": "The slab was cut from the bulk crystal, and its lowest 32 atoms are held. Its cell has 64 atoms.", "method": "Plane-wave PAW DFT, with a dipole correction, a 3×3 k-mesh and 0.15 eV of Gaussian smearing, from which the energies are extrapolated to none. r²SCAN+rVV10 (cutoff 570 eV) chose the structures. RPBE (420 eV) and PBEsol (420 eV) relaxed those again wherever they give a value, with no wider search. Each of these has its own lattice constant. In the DFT code each final energy had a search for lower electronic states with collinear spins, which doesn't try every magnetic order. There is no spin–orbit, zero-point or thermal term, and no vibrations were calculated. The free atom is in each method's lowest state, which needn't be the real atom's.", "search": "The learned potentials PET-MAD-S v1.6.0 and PET-OMat-S v1.0.0 (with D3) relaxed 176 random, grown and altered starts, and any that split or came within 4.3 Å of its periodic image was dropped. r²SCAN+rVV10 at 450 eV on a 2×2 k-mesh shifted off Γ began to relax 2 of their low structures, and went on with 1, of which 1 had the full settings. A potential also chose some of the relaxations' steps, but every structure here ends on DFT's own forces (at most 0.06 eV/Å, or 0.08 in the other relaxed methods).", "definitions": "A cluster is heaped if an atom sits on top of others, or stands over 1.2 Å above one and clearly further from the slab, so an upright one counts. Any other is called flat, and can be tilted, puckered or even three-dimensional. Either may be a saddle. One under which a bond of the slab has parted counts apart, as reacted. Reactions, alloying and defects weren't searched for. But for their difference, the energies are of the lower of flat and heaped, and a positive binding is a gain.", "known_errors": "This method missed our own marks against measurements. In r²SCAN+rVV10, dimers' binding on metals had a median error of 47% (0.09 eV; always guessing the measured median gives 34%), too strong in 6 of 14, with the right sign in 10 of 11 changes over 0.1 eV. Lone atoms' binding, nearly all on metals, had a median error of 26% (0.53 eV; always guessing the measured median gives 15%), too strong in 21 of 26, with the right sign in 48 of 62 changes over 0.1 eV. Whether the flat cluster of six is the lower gave the observed wetting in 50 of 59 pairs, and wrongly said 'wets' in 9 and 'does not wet' in 0, while guessing that metals alone are wetted gets 50. No nitride, silica or passivated face was among these. A search of twice the effort from another seed, on 25 random pairs of this sort, ended over 0.1 eV lower for 8 of 129 structures and as much higher for 1 (by at most 1.2 eV, or 11% of that one's binding against free atoms). It found 6 forms that the first hadn't, and missed 3. With a denser mesh (and a metal one layer thicker) or a wider sheet, the binding per atom of 12 clusters of four against free atoms moved by at most 0.09 eV (2%). Heaped less flat moved by at most 0.11 eV (10% of its mean size), but for one case whose new search missed the lowest heap, by 2.0 eV.", "doubts": ["Some of these results are doubtful; see the notes after them."], "energies_eV": {"binding per atom, against lone adatoms": {"r²SCAN+rVV10": 0.42, "PBEsol": 0.38}, "binding of the last atom, against a lone adatom": {"r²SCAN+rVV10": 0.84, "PBEsol": 0.76}, "energy per atom over the bulk metal": {"r²SCAN+rVV10": -2.2, "PBEsol": -1.92}, "binding per atom, against free atoms": {"r²SCAN+rVV10": 7.07, "PBEsol": 7.74}}, "agreement_on_the_sign": {"binding per atom, against lone adatoms": "all 2 methods agree"}, "changes_of_form": ["In RPBE the reacted cluster fell apart."], "forms_not_found": {"flat": "Of the flat structures that r²SCAN+rVV10 followed, 1 fell apart.", "heaped": "The potentials' search gave no heaped structure, so DFT tried none."}, "structures_in_r²SCAN+rVV10": {"surface_cell_ang": [[11.1, 0.0], [5.55, 9.62]], "reacted": {"shape": "a line", "distances_between_neighbours_ang": [3.52], "each_atom's_nearest_in_the_slab_ang": ["Pt 2.48, Pt 2.62, Pt 2.70, Pt 2.70, Pt 2.71, Pt 2.71", "Pt 2.30, Pt 2.43, Pt 2.48, Pt 2.51"], "heights_over_the_clean_slab's_highest_atom_but_H_ang": [0.0, 1.75], "slab_bonds_parted": {"Pt–Pt": 6}, "largest_move_of_a_slab_atom_but_H_ang": 2.46, "bader_charge_e": 3.21, "atoms'_Hirshfeld_moments_muB": [0.0, 0.0], "moment_of_the_cell_muB": 0.0, "work_function_eV": 4.68, "binding_within_the_cluster_lifted_off_and_frozen_eV": 0.84, "binding_of_that_frozen_cluster_to_the_slab_eV": 13.31, "distance_to_its_periodic_image_ang": 8.7, "atoms_from_its_middle_ang": ["Ti 0.04 -1.52 -0.88", "Ti -0.04 1.52 0.88"], "nearest_slab_atoms_ang": ["Pt -1.44 0.90 -0.83", "Pt 1.60 1.05 -0.86", "Pt 0.11 3.43 -0.69", "Pt 1.22 -0.63 1.11", "Pt -1.26 -3.80 -0.86", "Pt 1.43 -2.23 -3.08", "Pt 1.47 -3.81 -0.85", "Pt -1.30 -2.24 -3.12", "Pt -2.67 -1.46 -0.87", "Pt 0.06 0.12 -3.04", "Pt 2.92 -1.47 -0.87"]}}, "lone_adatom": {"binding_against_the_free_atom_eV": {"r²SCAN+rVV10": 6.65, "RPBE": 6.32, "PBEsol": 7.36}, "in_r²SCAN+rVV10": {"each_atom's_nearest_in_the_slab_ang": ["Pt 2.33, Pt 2.33, Pt 2.33"], "heights_over_the_clean_slab's_highest_atom_but_H_ang": [1.64], "largest_move_of_a_slab_atom_but_H_ang": 0.16, "bader_charge_e": 1.46, "atoms'_Hirshfeld_moments_muB": [0.0], "moment_of_the_cell_muB": 0.0, "work_function_eV": 4.6}}, "free_atom's_unpaired_electrons": {"r²SCAN+rVV10": 4.0, "RPBE": 3.7, "PBEsol": 4.0}, "bulk_metal_cohesive_energy_eV": {"r²SCAN+rVV10": 4.88, "RPBE": 4.81, "PBEsol": 5.82}, "clean_slab_in_r²SCAN+rVV10": {"work_function_eV": 5.83}, "notes_on_the_results": {"doubts": ["No structure on an intact surface was found with 2 Ti, so the energies use the reacted one, and include its reaction.", "The program questioned the state or energy of the lone adatom in r²SCAN+rVV10 (unconfirmed_nonmagnetic_state), the reacted cluster in r²SCAN+rVV10 (unconfirmed_nonmagnetic_state) and the clean slab in r²SCAN+rVV10 (unconfirmed_nonmagnetic_state)."]}, "run_times": ["search for a cluster's structures on the learned potential PET-MAD-S v1.6.0, 2 runs (65 to 66 atoms): 183 to 508 s each on 8 vCPUs (AMD EPYC).", "search for a cluster's structures on the learned potential PET-OMat-S v1.0.0, 2 runs (65 to 66 atoms): 92 to 225 s each on 8 vCPUs (AMD EPYC).", "r²SCAN+rVV10 points of a first look at a cluster (first steps chosen on PET-MAD-S v1.6.0, corrected to them), in the DFT code, 3 runs (65 to 66 atoms): 226 to 462 s each on 8 vCPUs (AMD EPYC, AMD EPYC 9755, Intel Xeon).", "r²SCAN+rVV10 points of a first look at a cluster (first steps chosen on PET-OMat-S v1.0.0, corrected to them), in the DFT code, 2 runs (65 to 66 atoms): 550 to 552 s each on 8 vCPUs (AMD EPYC 9755, Intel Xeon).", "r²SCAN+rVV10 points that relax a cluster, with the search for lower states (first steps chosen on PET-OMat-S v1.0.0, corrected to them), in the DFT code (66 atoms): 2,915 s on 16 vCPUs (Intel Xeon).", "RPBE points that relax a cluster, with the search for lower states (first steps chosen on PET-OMat-S v1.0.0, corrected to them), in the DFT code (66 atoms): 292 s on 16 vCPUs (AMD EPYC).", "PBEsol points that relax a cluster, with the search for lower states (first steps chosen on PET-OMat-S v1.0.0, corrected to them), in the DFT code (66 atoms): 307 s on 16 vCPUs (AMD EPYC).", "r²SCAN+rVV10 single points of a cluster lifted off its slab, with the search for lower states, in the DFT code (2 atoms): 394 s on 8 vCPUs (AMD EPYC 9755).", "r²SCAN+rVV10 relaxation of a bulk metal in the DFT code, 2 runs (1 to 2 atoms): 10 to 18 s each on 8 vCPUs (AMD EPYC).", "r²SCAN+rVV10 relaxation of a clean slab (64 atoms): 1,305 s on 16 vCPUs (AMD EPYC).", "test of whether clusters break a slab's bonds, on the learned potential PET-MAD-S v1.6.0 (68 atoms): 310 s on 4 vCPUs (AMD EPYC).", "test of whether clusters break a slab's bonds, on the learned potential PET-OMat-S v1.0.0 (68 atoms): 174 s on 4 vCPUs (AMD EPYC).", "r²SCAN+rVV10 points that relax a cluster (first steps chosen on PET-MAD-S v1.6.0, corrected to them), in the DFT code (65 atoms): 55 s on 8 vCPUs (AMD EPYC).", "r²SCAN+rVV10 points that relax a cluster, with the search for lower states (first steps chosen on PET-MAD-S v1.6.0, corrected to them), in the DFT code, 2 runs (65 atoms): 1,898 to 3,499 s each on 16 vCPUs (Intel Xeon, Intel Xeon Platinum 8488C).", "RPBE relaxation of a bulk metal in the DFT code, 2 runs (1 to 2 atoms): 8 to 9 s each on 8 vCPUs (AMD EPYC).", "RPBE relaxation of a clean slab, 2 runs (64 atoms): 14 to 230 s each on 16 vCPUs (AMD EPYC).", "RPBE points that relax a cluster, with the search for lower states (first steps chosen on PET-MAD-S v1.6.0, corrected to them), in the DFT code (65 atoms): 367 s on 16 vCPUs (AMD EPYC).", "PBEsol relaxation of a bulk metal in the DFT code, 2 runs (1 to 2 atoms): 7 to 9 s each on 8 vCPUs (AMD EPYC).", "PBEsol relaxation of a clean slab, 2 runs (64 atoms): 18 to 236 s each on 16 vCPUs (AMD EPYC).", "PBEsol points that relax a cluster, with the search for lower states (first steps chosen on PET-MAD-S v1.6.0, corrected to them), in the DFT code (65 atoms): 282 s on 16 vCPUs (AMD EPYC).", "r²SCAN+rVV10 single point of a clean slab, with the search for lower states, in the DFT code (64 atoms): 1,321 s on 16 vCPUs (AMD EPYC).", "r²SCAN+rVV10 states of a free atom in the DFT code (1 atoms): 54 s on 8 vCPUs (AMD EPYC).", "RPBE single point of a clean slab, with the search for lower states, in the DFT code (64 atoms): 271 s on 16 vCPUs (AMD EPYC).", "RPBE states of a free atom in the DFT code (1 atoms): 65 s on 8 vCPUs (AMD EPYC).", "PBEsol single point of a clean slab, with the search for lower states, in the DFT code (64 atoms): 246 s on 16 vCPUs (AMD EPYC).", "PBEsol states of a free atom in the DFT code (1 atoms): 24 s on 8 vCPUs (AMD EPYC)."]}